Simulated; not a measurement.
{"material": "Cmcm HfTe₅(010) on P-3m1 La₂O₃(01-11)", "family": "metals on semiconductors and insulators", "design": {"substrate": "La2O3", "film": "HfTe5", "fit": 1}, "method": "One abrupt interface between two stoichiometric slabs in vacuum, at 0 K, with the film strained to the substrate. Indices are on the axes of each space group's standard setting. Each crystal was relaxed beforehand in r²SCAN+rVV10 in VASP. The learned potential PET-MAD ranked its faces and endings, and with D3 chose the arrangement, and but for magnetic metals and some other magnets set the film's thinning and inner displacements and each slab's far face, which DFT holds as they are. r²SCAN+rVV10 in our DFT code (PAW, 480 eV, dipole correction) relaxed up to 6 Å on each side of the interface, and the same atoms of each slab alone, for up to three pairs of endings. The values are those of the pair with the highest work of separation less the cost of its two cuts, which is the potential's less what the bare slabs gain in DFT. Band edges are those of the unstrained bulk crystals in HSE06, plus any spin–orbit shift from r²SCAN in VASP, lined up by the atoms' potentials in each slab's middle, and followed to the interface along any field there.", "check_against_measurements": {"summary": "The barriers were compared with published measurements on 249 pairs, whatever face was measured and with a pair's two barriers related by its measured gap, and were 0.45 eV off for electrons and 0.53 for holes (root mean square), with the largest misses on wide gaps. Their differences between two substrates under one metal beat predicting none, though for electrons only narrowly without the gaps of over 5 eV, but those between two metals on one substrate didn't: they were 0.44 eV off against 0.38, though 70% of those measured at 0.2 eV or more had the right sign. The works were compared with those of 62 pairs, mostly from liquid drops on ceramics or glass and then raised by 28% (the median by which the solid metals' calculated surface energies exceed their liquids' measured surface tensions), and were 0.76 J/m² too high on average, most of all on nitrides, SiC and diamond, and their differences were worse than predicting none (1.04 against 0.54 J/m²). The dipole is unchecked. Where two metals' barriers were calculated to differ by 0.65 eV or more, the measured difference was typically a third of that, so a ranking of metals is the calculation's, and may not hold in real contacts. The 25 electron barriers that were calculated at 0.6 eV or less, with 1.5 eV or more for holes, were 0.5 eV too low on average. About a fifth of the library was added after this comparison: most of its magnets, ordered alloys and semimetals, every crystal of over 24 atoms, and those with Pr, Nd or a noble gas. Eleven electron barriers with those metals, seven of them Cr's, were then 0.77 eV off, or 0.43 without Cr on BN, which was 2.2 eV too low. Three more were stopped unfinished.", "properties": {"electron barrier": {"bar": "missed, with an error in a change of substrate of 0.63 eV, against a bar of 0.40 and 1.31 for predicting no change", "least_change_taken_as_resolved": "0.65 eV"}, "hole barrier": {"bar": "missed, with an error in a change of substrate of 0.80 eV, against a bar of 0.40 and 1.71 for predicting no change", "least_change_taken_as_resolved": "0.8 eV"}}, "failed": {"a barrier's change between two metals on one substrate": "an error of 0.44 eV, against a bar of 0.40 and 0.38 for predicting no change", "work of separation": "an error in a change of 1.04 J/m², against a bar of 0.45 and 0.54 for predicting no change"}}, "known_limit": "Against measurements of liquid metals on crystals with a gap, this method's works of separation did worse than predicting no change. They are those of ideal, clean faces, and can be many times the measured ones, above all on diamond, SiC and nitrides.", "warnings": ["Nothing tests how far the two crystals would react in time, or whether this interface could be grown. Other faces, endings or oxygen contents can give very different values."], "caution": "Some of these results are doubtful; see the notes after them.", "substrate": {"formula": "La2O3", "space_group": "P-3m1", "lattice_lengths_A": [3.924, 3.924, 6.077], "face": "(01-11)", "cells_in_the_ending": 1, "outer_planes_before_relaxing": "O, LaO at 0.8 Å, La at 1.2 Å, O at 1.9 Å", "on_the_relaxed_bare_face": "each element's outermost atom lies at a depth of 0.0 Å for O and 0.6 Å for La", "hse06_gap_eV": 5.27, "r2scan_rvv10_gap_without_spin_orbit_coupling_eV": 4.18, "spin_orbit_coupling_included": true, "bare_ionisation_energy_eV": 5.92, "bare_electron_affinity_eV": 0.65}, "film": {"formula": "HfTe5", "space_group": "Cmcm", "lattice_lengths_A": [3.994, 14.745, 13.71], "face": "(010)", "cells_in_the_ending": 1, "outer_planes_before_relaxing": "Te₂, HfTe at 1.5 Å, Te₂ at 2.1 Å", "on_the_relaxed_bare_face": "each element's outermost atom lies at a depth of 0.0 Å for Te and 1.7 Å for Hf", "note": "The lattice lengths are the unstrained crystal's, and the bare levels the strained film's.", "bare_work_function_eV": 4.51}, "fit": "1 cell of HfTe₅(010) on 2 of La₂O₃(01-11), with [100] along [2-1-10], in 54.6 Å² and 94 atoms; the film is strained by +1.6% and −1.8% in the plane and +0.2% along its normal", "values": {"electron_barrier_eV": 3.63, "hole_barrier_eV": 1.65, "work_of_separation_J_per_m2": 0.32, "shortest_distance_across_A": 3.3, "interface_dipole_eV": 0.24}, "standard_errors": {}, "definitions": {"electron_barrier_eV": "The substrate's conduction edge less the Fermi level.", "hole_barrier_eV": "The Fermi level less the substrate's valence edge.", "work_of_separation_J_per_m2": "The energy to part the interface into two relaxed slabs, with the film still strained.", "shortest_distance_across_A": "The shortest distance between an atom of the substrate and one of the film.", "interface_dipole_eV": "How far joining raises the film's levels against the substrate's, from where a common vacuum level puts them."}, "search": ["the learned potential PET-MAD, with D3's dispersion, relaxed 32 placings, and has a work of separation of 0.51 J/m² for this one", "La₂O₃ ends, before relaxing and in one cell of its face, in O, LaO at 0.8 Å, La at 1.2 Å, O at 1.9 Å", "HfTe₅ ends, before relaxing and in one cell of its face, in Te₂, HfTe at 1.5 Å, Te₂ at 2.1 Å"], "other_endings": [], "bonding": "shortest distance across 3.30 Å (Te–O, the film's atom first); contacts within 1.17 times their covalent radii and 0.7 Å of both atoms' shortest: Te–La 9.1 per nm² at 3.67–3.92 Å", "structure": {"cell_A": [[3.924, 0.0, 0.0], [0.0, 13.926, 0.0], [0.0, 0.0, 48.0]], "symbols": "O La O La O O La O La O O La O La O O La O La O O La O La O O La O La O O La O La O O La O La O O La O La O O La O La O O La O La O O La O La O O La O La O O La O La O Te Te Te Hf Te Te Te Te Hf Te Te Te Te Te Te Hf Te Te Te Te Hf Te Te Te", "substrate_atoms": 70, "positions_from_the_learned_potential_A": [[1.96, 5.97, 7.14], [3.92, 4.84, 7.73], [1.97, 2.83, 8.15], [3.92, 1.05, 8.28], [1.96, 13.87, 8.93], [0.0, 4.35, 10.0], [1.96, 3.18, 10.62], [3.92, 1.31, 10.83], [0.0, 6.43, 11.21], [1.96, 5.31, 11.85], [1.96, 2.65, 12.95], [0.0, 1.53, 13.62], [0.0, 6.63, 13.88], [1.96, 4.78, 14.14], [0.0, 3.65, 14.81], [3.92, 0.99, 15.91], [0.0, 6.83, 16.58], [1.96, 4.98, 16.84], [3.92, 3.12, 17.1], [1.96, 1.99, 17.77], [3.92, 6.3, 18.88], [1.96, 5.17, 19.55], [0.0, 3.32, 19.81], [1.96, 1.46, 20.07], [0.0, 0.34, 20.74], [1.97, 4.66, 21.83], [0.01, 3.54, 22.52], [2.02, 1.73, 22.82], [1.98, 6.79, 23.08], [0.01, 5.62, 23.72], [0.07, 3.07, 24.8], [2.05, 1.99, 25.46], [3.75, 0.15, 25.41], [0.09, 5.19, 26.02], [2.04, 4.1, 26.53], [3.92, 12.93, 7.14], [1.96, 11.8, 7.73], [0.0, 9.79, 8.15], [1.96, 8.01, 8.28], [3.92, 6.9, 8.93], [1.96, 11.31, 10.0], [3.92, 10.14, 10.62], [1.96, 8.27, 10.83], [1.96, 13.4, 11.21], [0.0, 12.28, 11.85], [3.92, 9.62, 12.95], [1.96, 8.49, 13.62], [1.96, 13.6, 13.88], [3.92, 11.74, 14.14], [1.96, 10.62, 14.81], [1.96, 7.96, 15.91], [1.96, 13.79, 16.58], [0.0, 11.94, 16.84], [1.96, 10.09, 17.1], [0.0, 8.96, 17.77], [1.96, 13.26, 18.88], [0.0, 12.13, 19.55], [1.96, 10.28, 19.81], [3.92, 8.43, 20.07], [1.96, 7.3, 20.74], [3.88, 11.59, 21.81], [1.92, 10.46, 22.49], [3.91, 8.64, 22.82], [3.85, 13.73, 23.06], [1.9, 12.55, 23.65], [1.94, 9.99, 24.76], [3.88, 8.9, 25.48], [1.96, 7.15, 25.52], [1.96, 12.11, 25.94], [3.9, 10.97, 26.5], [0.15, 9.27, 40.86], [0.16, 6.52, 40.86], [2.12, 0.95, 39.6], [2.12, 7.9, 39.15], [0.15, 3.54, 38.87], [0.16, 12.26, 38.86], [2.12, 5.31, 37.64], [2.12, 10.49, 37.64], [0.16, 0.94, 37.39], [0.16, 7.92, 36.95], [2.12, 13.49, 35.68], [2.12, 2.32, 35.69], [2.12, 9.28, 33.51], [2.13, 6.53, 33.52], [0.13, 1.25, 32.4], [0.16, 7.94, 31.8], [2.1, 3.64, 31.47], [2.09, 12.33, 31.82], [0.15, 5.43, 30.2], [0.15, 10.59, 30.5], [2.09, 0.95, 30.27], [2.14, 8.21, 29.55], [0.13, 13.36, 28.74], [0.12, 2.22, 28.5]], "relaxed_positions_A": [[1.96, 5.97, 7.14], [3.92, 4.84, 7.73], [1.97, 2.83, 8.15], [3.92, 1.05, 8.28], [1.96, 13.87, 8.93], [0.0, 4.35, 10.0], [1.96, 3.18, 10.62], [3.92, 1.31, 10.83], [0.0, 6.43, 11.21], [1.96, 5.31, 11.85], [1.96, 2.65, 12.95], [0.0, 1.53, 13.62], [0.0, 6.63, 13.88], [1.96, 4.78, 14.14], [0.0, 3.65, 14.81], [3.92, 0.99, 15.91], [0.0, 6.83, 16.58], [1.96, 4.98, 16.84], [3.92, 3.12, 17.1], [1.96, 1.99, 17.77], [3.92, 6.3, 18.88], [1.96, 5.17, 19.55], [0.0, 3.32, 19.81], [1.96, 1.46, 20.07], [0.0, 0.34, 20.74], [1.97, 4.6, 21.84], [0.0, 3.49, 22.52], [1.97, 1.66, 22.91], [1.97, 6.74, 23.07], [0.0, 5.58, 23.72], [0.01, 3.0, 24.82], [1.97, 1.89, 25.45], [3.91, 0.08, 25.51], [0.01, 5.09, 26.0], [1.97, 4.0, 26.63], [3.92, 12.93, 7.14], [1.96, 11.8, 7.73], [0.0, 9.79, 8.15], [1.96, 8.01, 8.28], [3.92, 6.9, 8.93], [1.96, 11.31, 10.0], [3.92, 10.14, 10.62], [1.96, 8.27, 10.83], [1.96, 13.4, 11.21], [0.0, 12.28, 11.85], [3.92, 9.62, 12.95], [1.96, 8.49, 13.62], [1.96, 13.6, 13.88], [3.92, 11.74, 14.14], [1.96, 10.62, 14.81], [1.96, 7.96, 15.91], [1.96, 13.79, 16.58], [0.0, 11.94, 16.84], [1.96, 10.09, 17.1], [0.0, 8.96, 17.77], [1.96, 13.26, 18.88], [0.0, 12.13, 19.55], [1.96, 10.28, 19.81], [3.92, 8.43, 20.07], [1.96, 7.3, 20.74], [3.92, 11.55, 21.82], [1.96, 10.43, 22.5], [3.93, 8.6, 22.88], [3.93, 13.68, 23.07], [1.96, 12.51, 23.7], [1.97, 9.93, 24.79], [3.93, 8.82, 25.46], [1.96, 7.07, 25.57], [1.97, 11.99, 25.97], [3.93, 10.86, 26.61], [0.07, 9.22, 41.12], [0.07, 6.46, 41.11], [2.04, 0.9, 39.86], [2.03, 7.85, 39.4], [0.07, 3.48, 39.12], [0.07, 12.2, 39.12], [2.03, 5.26, 37.9], [2.03, 10.43, 37.9], [0.08, 0.88, 37.65], [0.07, 7.86, 37.21], [2.03, 13.43, 35.94], [2.04, 2.26, 35.94], [2.03, 9.23, 33.77], [2.04, 6.47, 33.78], [0.07, 1.06, 32.58], [0.07, 7.86, 32.07], [2.04, 3.53, 31.72], [2.03, 12.24, 31.93], [0.08, 5.32, 30.5], [0.08, 10.48, 30.67], [2.03, 0.89, 30.39], [2.03, 8.03, 29.84], [0.06, 13.36, 28.78], [0.07, 2.19, 28.63]], "largest_force_eV_per_A": 0.102}, "notes_on_the_results": {"warnings": ["HfTe₅ has few states at its Fermi level, which its faces, strain or doping can therefore move, and it's calculated without spin–orbit coupling."]}, "run_times": ["structure search with the learned potential PET-MAD and D3 (94 atoms): 172 s on 16 vCPUs (Intel Xeon).", "r²SCAN+rVV10 potentials and edges of a bulk crystal in our DFT code (5 atoms): 6 s on 16 vCPUs (AMD EPYC).", "HSE06 band edges of a bulk crystal in our DFT code (5 atoms): 7 s on 16 vCPUs (AMD EPYC).", "r²SCAN+rVV10 relaxation of a slab in our DFT code, 3 runs (24 to 94 atoms): 57 to 1,508 s each on 16 vCPUs (AMD EPYC, Intel Xeon).", "r²SCAN+rVV10 single point of a slab in our DFT code (94 atoms): 385 s on 60 vCPUs (AMD EPYC).", "r²SCAN+rVV10 single point of a slab in our DFT code, 2 runs (24 to 70 atoms): 115 to 394 s each on 16 vCPUs (Intel Xeon)."]}